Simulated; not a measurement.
{"material": "amorphous Al₅₆Y₂₅Sc₁₀Si₉ oxide", "family": "silicate, aluminate and oxynitride glasses", "design": {"Al": 56, "Mg": 0, "Sr": 0, "La": 0, "Y": 25, "Sc": 10, "Ta": 0, "Ti": 0, "nitrogen": 0}, "nominal_atomic_percent": {"Al": 22.0, "Y": 9.82, "Sc": 3.93, "Si": 3.54, "O": 60.71}, "method": "One small cell of this glass, which a learned potential quenched from the melt. r²SCAN in the DFT code relaxed the atoms without spin, in a cell whose volume the potential had set, and HSE06 was run on the result. A gap lies between a cell's highest filled and lowest empty levels at Γ, so tail and defect states count. The formation energy is from the elements' crystals and O₂ and N₂ molecules, with no correction. The quench is many orders of magnitude faster than any real melt's, and the glass has no hydrogen or pores, so a deposited film may be denser or lighter. This composition may crystallise or unmix when it is really melted.", "check_against_measurements": "None of these values has been checked against measurements.", "atoms_in_the_cell": {"Al": 18, "O": 48, "Sc": 3, "Si": 3, "Y": 7}, "shows_crystalline_order": false, "formation_energy_ev_per_atom": -3.3, "r2scan_gap_ev": 4.131, "hse06_gap_ev": 5.173, "relaxation": {"converged": true, "steps": 8, "energy_change_ev": -0.089, "largest_force_left_ev_per_angstrom": 0.051}, "structure_from_the_learned_potential": {"cubic_cell_side_angstrom": 9.928, "positions_angstrom": {"Al": [[4.181, 0.249, 0.693], [8.034, 9.672, 9.113], [7.121, 7.539, 7.261], [4.706, 5.629, 5.885], [0.453, 2.398, 5.302], [6.354, 0.671, 6.662], [6.496, 2.613, 0.314], [6.627, 3.668, 7.287], [1.51, 5.217, 9.21], [7.204, 9.121, 2.103], [2.543, 7.066, 6.737], [7.485, 7.334, 4.522], [0.68, 9.867, 6.996], [9.831, 6.933, 6.817], [9.647, 6.912, 2.345], [2.46, 1.72, 2.979], [9.416, 9.866, 3.903], [3.689, 3.604, 0.654]], "O": [[2.909, 5.821, 5.496], [2.687, 3.862, 9.103], [4.795, 4.876, 4.11], [6.441, 6.684, 8.684], [7.076, 3.85, 9.038], [3.009, 6.955, 3.108], [3.617, 8.709, 6.291], [6.103, 0.104, 5.024], [1.108, 8.236, 6.536], [1.345, 6.166, 7.78], [8.994, 8.109, 3.513], [0.691, 2.87, 6.975], [9.874, 0.648, 5.505], [7.9, 4.667, 6.618], [0.812, 0.799, 3.052], [8.356, 7.754, 5.97], [7.79, 5.576, 4.126], [2.234, 0.737, 7.39], [8.3, 5.977, 1.523], [9.858, 2.133, 0.739], [6.92, 9.277, 7.74], [4.8, 5.015, 0.834], [8.806, 7.197, 8.25], [7.446, 1.329, 9.582], [6.407, 7.76, 3.092], [3.712, 8.378, 1.202], [5.704, 0.106, 1.722], [7.942, 0.505, 3.11], [0.958, 8.072, 1.647], [9.833, 4.589, 9.627], [2.805, 3.366, 2.19], [5.019, 4.067, 6.753], [9.661, 0.226, 8.476], [6.987, 3.251, 1.947], [5.978, 6.998, 5.731], [4.085, 9.393, 8.929], [9.137, 3.373, 4.459], [0.081, 5.692, 5.538], [2.052, 2.78, 4.617], [0.71, 5.47, 2.733], [7.304, 2.107, 6.877], [8.251, 8.854, 0.726], [2.372, 6.277, 0.457], [2.579, 0.867, 1.194], [4.005, 6.463, 7.526], [4.768, 2.187, 0.361], [3.88, 0.847, 3.611], [4.665, 1.204, 7.054]], "Sc": [[0.674, 0.346, 1.03], [8.102, 5.794, 9.434], [2.581, 4.966, 3.692]], "Si": [[2.466, 7.418, 1.652], [8.735, 4.795, 5.226], [3.676, 9.881, 7.434]], "Y": [[9.367, 3.817, 1.991], [4.492, 8.707, 4.167], [2.972, 2.985, 7.004], [4.488, 6.895, 9.468], [6.131, 5.366, 2.544], [9.164, 2.571, 8.588], [6.013, 1.608, 3.392]]}}, "structure_relaxed_by_dft": {"cubic_cell_side_angstrom": 9.928, "positions_angstrom": {"Al": [[4.173, 0.239, 0.716], [8.006, 9.68, 9.115], [7.146, 7.522, 7.246], [4.723, 5.631, 5.891], [0.447, 2.409, 5.317], [6.351, 0.656, 6.659], [6.482, 2.622, 0.302], [6.623, 3.663, 7.267], [1.51, 5.218, 9.213], [7.2, 9.134, 2.112], [2.56, 7.068, 6.752], [7.484, 7.337, 4.511], [0.665, 9.868, 7.002], [9.85, 6.918, 6.811], [9.647, 6.917, 2.334], [2.471, 1.745, 3.009], [9.411, 9.873, 3.899], [3.682, 3.604, 0.66]], "O": [[2.956, 5.9, 5.457], [2.667, 3.842, 9.116], [4.82, 4.842, 4.136], [6.446, 6.661, 8.655], [7.101, 3.843, 9.019], [3.005, 6.93, 3.073], [3.633, 8.709, 6.318], [6.092, 0.078, 5.026], [1.114, 8.239, 6.538], [1.362, 6.156, 7.771], [8.983, 8.127, 3.482], [0.703, 2.854, 6.987], [9.871, 0.658, 5.502], [7.87, 4.681, 6.583], [0.819, 0.792, 3.05], [8.375, 7.754, 5.949], [7.818, 5.59, 4.097], [2.229, 0.714, 7.437], [8.309, 5.99, 1.496], [9.874, 2.14, 0.753], [6.924, 9.265, 7.73], [4.821, 4.995, 0.824], [8.808, 7.157, 8.224], [7.435, 1.341, 9.566], [6.396, 7.773, 3.096], [3.701, 8.395, 1.219], [5.696, 0.126, 1.752], [7.938, 0.522, 3.11], [0.961, 8.076, 1.617], [9.824, 4.598, 9.621], [2.838, 3.385, 2.22], [5.0, 4.053, 6.761], [9.641, 0.226, 8.481], [6.977, 3.257, 1.94], [5.995, 6.991, 5.719], [4.105, 9.384, 8.94], [9.136, 3.378, 4.461], [0.099, 5.657, 5.56], [2.036, 2.776, 4.619], [0.695, 5.468, 2.732], [7.286, 2.101, 6.846], [8.183, 8.838, 0.707], [2.396, 6.275, 0.442], [2.581, 0.891, 1.208], [4.015, 6.446, 7.54], [4.76, 2.184, 0.364], [3.881, 0.857, 3.634], [4.66, 1.195, 7.062]], "Sc": [[0.698, 0.367, 1.026], [8.089, 5.79, 9.418], [2.554, 4.995, 3.705]], "Si": [[2.465, 7.416, 1.625], [8.733, 4.807, 5.21], [3.68, 9.877, 7.454]], "Y": [[9.323, 3.833, 2.003], [4.479, 8.703, 4.195], [2.977, 2.941, 7.046], [4.523, 6.901, 9.466], [6.103, 5.368, 2.545], [9.171, 2.578, 8.615], [5.994, 1.617, 3.41]]}}, "run_times": ["a learned potential's quench at 7 K/ps in LAMMPS, 4 melts to a run, 4 runs (397 to 402 atoms): 3,207 to 5,267 s each on 4 vCPUs (AMD EPYC, Intel Xeon).", "a learned potential's quench of 6 small cells in LAMMPS (79 atoms): 273 s on 4 vCPUs (AMD EPYC).", "r²SCAN relaxation, 6 runs (79 to 81 atoms): 21 to 65 s each on 16 vCPUs (AMD EPYC, Intel Xeon).", "r²SCAN single point, 6 runs (79 to 81 atoms): 6 to 13 s each on 16 vCPUs (AMD EPYC).", "HSE06 single point, 6 runs (79 to 81 atoms): 13 to 37 s each on 16 vCPUs (AMD EPYC, Intel Xeon)."]}